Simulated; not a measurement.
{"formula": "Ra2YRuO6", "space_group": "Fm-3m", "property": "Bader charges", "method": {"name": "r²SCAN, with Bader's analysis of the density", "program": "our DFT code", "known_error": "In our tests on over 100 crystals, our DFT code's and VASP's mean charges of an element differed by 0.01 e in the median, and by about 0.3 e at most, in perchlorates, where our DFT code's match a calculation with all the electrons."}, "notes": ["A Bader charge is not an oxidation state: in a salt it's usually smaller, and in an alloy it also counts how the atoms share the space.", "Our own script averages the atoms' charges, and gives any maximum of the density on a bond between two like atoms of a non-metal or metalloid to those atoms.", "The values leave out spin–orbit coupling.", "The remaining notes are on the crystal's structure and ground state.", "Nearly all the compounds of Ra from which the hull is built are copies of like elements' compounds, so a missing competing phase is likelier than usual.", "The magnetic orders were compared without spin–orbit coupling, which is strong on Ru, and can change which is lowest.", "r²SCAN can choose the wrong magnetic order, or give one to a crystal that really has none."], "caution": "The crystal's structure or ground state is in some doubt; see the notes after the results.", "structure": {"cell": {"a": 8.439}, "sites": [["Ra", "8c", 0.25, 0.25, 0.25], ["Y", "4a", 0, 0, 0], ["Ru", "4b", 0.5, 0.5, 0.5], ["O", "24e", 0.2664, 0, 0]], "relaxed_in": "r²SCAN", "starting_structure": "a guess, made by putting other elements into another crystal's structure, with its cell estimated from like compounds, by learned potentials and a fit to DFT's volumes"}, "values": {"mean_charges_e": {"Ra": 1.61, "Y": 2.19, "Ru": 2.12, "O": -1.26}, "mean_basin_volumes_Å3": {"Ra": 24.8, "Y": 11.9, "Ru": 9.8, "O": 13.2}}, "ground_state": {"method": "r²SCAN", "program": "our DFT code", "energy_above_hull_meV_per_atom": 0, "magnetic_order": "antiferromagnetic"}, "notes_on_the_results": {"notes": ["The remaining notes are on the crystal's structure and ground state.", "Without a U, the gap in r²SCAN of a compound with moments on an open d shell can be several times too narrow."]}, "run_times": {"this_property": ["Our DFT code, r²SCAN single point with Bader charges (20 atoms, 150 k-points, spin-polarised): 30 s on 16 vCPUs (Intel Xeon)."]}}